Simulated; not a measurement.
{"title": "O dissolved in Ta₅N₆, between its sites and at its vacancies", "series": ["Light impurities in Ta₅N₆, at N vacancies", "Light impurities in Ta₅N₆, at Ta vacancies", "Light impurities in Ta₅N₆, between the sites", "O in conducting nitrides, at vacancies", "O in conducting nitrides, between the sites"], "method": "Plane-wave PAW DFT in VASP 6.6.1, in a neutral periodic cell of the ideal crystal, of fixed size, with no spin–orbit coupling. The supercells have no spin, though PBEsol tested the guest's main structures for a moment. The learned potentials PET-MAD-S 1.6 and PET-OMat-S 1.0 proposed structures and shaped the optimiser's steps, and give none of the values. r²SCAN relaxed them with quicker settings: a coarse 2×2×1 k-mesh, a smearing of 0.2 eV, a cutoff of 400 eV, and softer PAW datasets, some with fewer semicore shells. Those also gave the guest's force constants, by central differences with the host held still. Its final energies are single points at 500 eV, with the recommended or harder datasets, on a 6×6×3 mesh in the coarse mesh's density (Harris's energy), extrapolated from a smearing of 0.1 eV to none. For those each structure was given any symmetry that it had within 0.1 Å, and stretched to those datasets' lattice, which was relaxed at 800 eV. r²SCAN+rVV10, PBEsol and RPBE gave single points at those structures on the coarse mesh, stretched to each one's own lattice (for r²SCAN+rVV10 only to first order, by the pressure), and take r²SCAN's correction for the mesh and its force constants. Each relaxed its own gases and elements.", "search": "Each potential relaxed the guest from starts all over the crystal and within 2.8 Å of each vacancy, and shook the lowest forms. Forms with a neighbour of another element in the vacancy, and the guest at that neighbour's site, were also sought. r²SCAN screened the unlike low ones by single points, and relaxed the likeliest. A lower form can be missed, and the guest meets no other defect or guest. Twenty random cases were searched again, harder and from another seed but with the same potentials. They gave no lower interstitial, and one trap that was 0.04 eV lower. ", "definitions": "A solution energy is that of putting one guest atom in the crystal, in the lowest form found, and is positive where that costs energy. It's static unless it has the zero-point energies, of the guest and the gas alone. At a vacancy the guest may take the empty site or lie beside it, and the removed atom joins its own pure element (N₂ gas; body-centred cubic Ta), so those energies are lower in a crystal that is poor in that element, and the sites are not for one equilibrium. A binding energy is that gained when an interstitial guest meets a vacancy that is already there. A solubility is the guests per host atom in equilibrium with 1 bar of each named gas, for an ideal gas and guests that don't meet. Above about −2 it only says how far the guest's activity must fall for the solution to be dilute, and any compound that the guest forms with the host would cap it. Values at a temperature count the guest's own harmonic vibrations and its equivalent places, but not the host's vibrations, expansion, melting or changes of phase, which can be worth a decade or two. A relaxation volume is the defect's swelling of the crystal at a fixed shape: the rise in the cell's pressure times its volume, over the bulk modulus for an even scaling of the perfect crystal. A free crystal's can differ much where the crystal is anisotropic or its atoms shift under pressure, and a small one even in sign. The strain energy is roughly what the even swelling would release, and hasn't been taken off.", "known_errors": "We found no sound measurement for this sort of guest and host, so these values are unchecked. In tests, a still finer mesh moved solution and binding energies by up to 0.07 eV (6%) in eight cases, harder datasets at 600 eV by up to 0.04 eV (1%) in six, and a self-consistent density moved five solution energies by up to 0.03 eV (1%). Seventeen metals' vacancies were within 3% of a second program's. The fine mesh's own correction can be 0.6 eV (20 to 60%), so the other methods, which borrow it, aren't wholly independent. The cell's size wasn't tested. Relaxation volumes come from the coarse mesh, and were up to 12% off for five interstitials, and probably about 20% for copper's vacancy, though one doubtful test gave 50%.", "doubts": ["Some of these results are doubtful; see the notes after them."], "host": {"name": "Ta₅N₆", "structure": "Nb₅N₆ type, with ordered metal vacancies", "space_group": "P6_3/mcm (193)", "r²SCAN lattice constants, Å": [5.192, 5.192, 10.434], "r²SCAN bulk modulus, under a uniform stretch with no relaxation, GPa": 341, "supercell": "176 sites, about 10 Å or more from their images", "formation energy, eV per atom": {"r²SCAN": -1.28, "r²SCAN+rVV10": -1.35, "PBEsol": -1.3, "RPBE": -0.93}, "r²SCAN mean Bader charges, e": {"Ta": 1.99, "N": -1.66}}, "forms": {"as an interstitial": {"solution energy, eV": {"from O₂ gas": {"static": {"r²SCAN": 0.68, "r²SCAN+rVV10": 0.59, "PBEsol": 0.9, "RPBE": 1.15}, "with zero-point energies": {"r²SCAN": 0.74, "r²SCAN+rVV10": 0.65, "PBEsol": 0.96, "RPBE": 1.21}}, "from H₂O, leaving H₂": {"static": {"r²SCAN": 3.16, "r²SCAN+rVV10": 3.08, "PBEsol": 3.54, "RPBE": 3.51}, "with zero-point energies": {"r²SCAN": 2.97, "r²SCAN+rVV10": 2.88, "PBEsol": 3.35, "RPBE": 3.33}}}, "agreement": "r²SCAN, r²SCAN+rVV10, PBEsol and RPBE put the static solution energy from O₂ gas from 0.59 to 1.15 eV, a spread of 82% of r²SCAN's value.", "log₁₀ of the solubility in this form": {"under O₂": {"100 °C": {"r²SCAN": -14.8, "r²SCAN+rVV10": -13.6, "PBEsol": -17.9, "RPBE": -21.2}, "400 °C": {"r²SCAN": -10.5, "r²SCAN+rVV10": -9.8, "PBEsol": -12.2, "RPBE": -14.1}, "800 °C": {"r²SCAN": -8.4, "r²SCAN+rVV10": -8.0, "PBEsol": -9.6, "RPBE": -10.7}}, "under H₂O and H₂": {"100 °C": {"r²SCAN": -43.1, "r²SCAN+rVV10": -41.9, "PBEsol": -48.2, "RPBE": -48.0}, "400 °C": {"r²SCAN": -25.0, "r²SCAN+rVV10": -24.3, "PBEsol": -27.9, "RPBE": -27.8}, "800 °C": {"r²SCAN": -16.5, "r²SCAN+rVV10": -16.1, "PBEsol": -18.3, "RPBE": -18.2}}}, "r²SCAN's lowest form": {"form": "The guest lies 1.74 Å from the nearest site, which is one of N.", "guest's nearest atoms' distances, Å": {"Ta": [1.99, 1.99, 2.18], "N": [2.13, 2.13, 2.19, 2.48]}, "guest's Bader charge, e": -1.06, "guest's Bader volume, Å³": 9.1, "quanta of the guest's vibrations, meV": [56, 81, 85], "relaxation volume, Å³": 8.4, "strain energy of the fixed cell, eV": 0.04, "atoms around the guest (x y z from it, Å)": "Ta -1.89 0.44 -0.47; Ta 0.56 1.85 -0.47; N -1.52 -1.15 0.94; N 1.76 0.74 0.94; Ta -0.27 0.47 2.11; N -0.42 0.73 -2.02; N -1.16 2.01 0.85; N 1.43 -2.48 0.81; N 2.33 -0.93 -1.73; N -0.36 -2.48 -1.73; Ta 2.25 -0.95 2.17; Ta -0.30 -2.42 2.17; Ta 3.19 0.56 -0.49; Ta -2.08 -2.48 -0.49; Ta -1.14 -0.94 -3.13; Ta 1.38 0.52 -3.13; N -2.86 -0.95 -1.77; N 2.25 2.00 -1.77"}, "other low forms": [{"static energy over that form, eV": {"r²SCAN": 0.03, "r²SCAN+rVV10": 0.04, "PBEsol": 0.15, "RPBE": 0.12}, "in r²SCAN": {"form": "The guest lies 1.79 Å from the nearest site, which is one of Ta.", "guest's nearest atoms' distances, Å": {"Ta": [1.94, 1.94, 1.94, 2.1], "N": [2.2, 2.2, 2.2, 2.43, 2.43, 2.43]}, "guest's Bader charge, e": -1.2, "guest's Bader volume, Å³": 6.7, "quanta of the guest's vibrations, meV": [67, 106, 106], "relaxation volume, Å³": 9.6, "strain energy of the fixed cell, eV": 0.05, "atoms around the guest (x y z from it, Å)": "Ta -0.95 -1.66 -0.34; Ta 1.91 0.01 -0.34; Ta -0.97 1.65 -0.34; Ta 0.00 0.00 2.10; N 0.98 -1.63 1.11; N -1.90 -0.04 1.11; N 0.92 1.66 1.11; N 0.91 -1.48 -1.70; N -1.74 -0.05 -1.70; N 0.82 1.53 -1.70; Ta 0.00 0.00 -2.93; Ta 1.69 -3.02 -0.35; Ta -3.46 0.05 -0.35; Ta 1.77 2.97 -0.35"}}]}, "at the N vacancy": {"lone vacancy's formation energy, eV": {"r²SCAN": 2.53, "r²SCAN+rVV10": 2.71, "PBEsol": 2.83, "RPBE": 1.98}, "solution energy, with the making of the vacancy, eV": {"from O₂ gas": {"static": {"r²SCAN": -1.27, "r²SCAN+rVV10": -1.23, "PBEsol": -1.0, "RPBE": -1.13}, "with zero-point energies": {"r²SCAN": -1.24, "r²SCAN+rVV10": -1.2, "PBEsol": -0.97, "RPBE": -1.1}}, "from H₂O, leaving H₂": {"static": {"r²SCAN": 1.22, "r²SCAN+rVV10": 1.26, "PBEsol": 1.64, "RPBE": 1.23}, "with zero-point energies": {"r²SCAN": 0.99, "r²SCAN+rVV10": 1.03, "PBEsol": 1.41, "RPBE": 1.02}}}, "binding energy, eV": {"static": {"r²SCAN": 4.47, "r²SCAN+rVV10": 4.52, "PBEsol": 4.74, "RPBE": 4.26}, "with zero-point energies": {"r²SCAN": 4.51, "r²SCAN+rVV10": 4.56, "PBEsol": 4.77, "RPBE": 4.29}}, "agreement": "r²SCAN, r²SCAN+rVV10, PBEsol and RPBE put the static binding energy from 4.26 to 4.74 eV, a spread of 11% of r²SCAN's value.", "log₁₀ of the vacancies per host atom that would trap half of the guests": {"100 °C": {"r²SCAN": -61.2, "r²SCAN+rVV10": -61.9, "PBEsol": -64.8, "RPBE": -58.4}, "400 °C": {"r²SCAN": -34.2, "r²SCAN+rVV10": -34.6, "PBEsol": -36.2, "RPBE": -32.6}, "800 °C": {"r²SCAN": -21.7, "r²SCAN+rVV10": -21.9, "PBEsol": -23.0, "RPBE": -20.7}}, "in r²SCAN": {"form": "The guest is on a site of N, 0.04 Å from its centre.", "guest's nearest atoms' distances, Å": {"Ta": [2.21, 2.23, 2.23, 2.26, 2.26], "N": [2.66]}, "guest's Bader charge, e": -1.35, "guest's Bader volume, Å³": 10.8, "quanta of the guest's vibrations, meV": [46, 52, 56], "relaxation volume, Å³": 1.2, "strain energy of the fixed cell, eV": 0.0, "atoms around the guest (x y z from it, Å)": "Ta 1.72 0.00 1.39; Ta -0.98 1.47 1.37; Ta -0.98 -1.47 1.37; Ta 0.92 1.59 -1.32; Ta 0.92 -1.59 -1.32; N -0.06 0.00 2.66; N 2.50 1.48 0.06; N 2.50 -1.48 0.06; N -0.09 2.93 0.00; N -0.09 -2.93 0.00; N 1.61 0.00 -2.54; N -2.69 1.54 -0.01; N -2.69 -1.54 -0.01; N -0.92 1.55 -2.54; N -0.92 -1.55 -2.54"}}, "at the Ta vacancy": {"site": "Ta has 2 kinds of site, and its lowest vacancy found is on the Wyckoff site 4d alone, and on the site 6g with the guest, so the binding energy includes that move.", "lone vacancy's formation energy, eV": {"r²SCAN": -0.21, "r²SCAN+rVV10": 0.01, "PBEsol": 0.86, "RPBE": -0.22}, "solution energy, with the making of the vacancy, eV": {"from O₂ gas": {"static": {"r²SCAN": 0.64, "r²SCAN+rVV10": 0.79, "PBEsol": 1.83, "RPBE": 0.99}, "with zero-point energies": {"r²SCAN": 0.69, "r²SCAN+rVV10": 0.85, "PBEsol": 1.89, "RPBE": 1.05}}, "from H₂O, leaving H₂": {"static": {"r²SCAN": 3.12, "r²SCAN+rVV10": 3.28, "PBEsol": 4.46, "RPBE": 3.36}, "with zero-point energies": {"r²SCAN": 2.93, "r²SCAN+rVV10": 3.08, "PBEsol": 4.27, "RPBE": 3.17}}}, "binding energy, eV": {"static": {"r²SCAN": -0.16, "r²SCAN+rVV10": -0.2, "PBEsol": -0.07, "RPBE": -0.06}, "with zero-point energies": {"r²SCAN": -0.16, "r²SCAN+rVV10": -0.19, "PBEsol": -0.06, "RPBE": -0.06}}, "agreement": "r²SCAN, r²SCAN+rVV10, PBEsol and RPBE put the static binding energy from -0.20 to -0.06 eV, a spread of 88% of r²SCAN's value.", "note": "The guest is hardly bound, or repelled, at the places tried near that vacancy, and one further off may bind it more.", "in r²SCAN": {"form": "The guest lies 1.17 Å from the nearest site, which is one of Ta. Site with no atom of its own within 0.7 Å: Ta (1.2 Å from the guest).", "guest's nearest atoms' distances, Å": {"Ta": [1.89, 1.89], "N": [2.34, 2.34, 2.34, 2.34]}, "guest's Bader charge, e": -1.04, "guest's Bader volume, Å³": 10.4, "quanta of the guest's vibrations, meV": [43, 77, 93], "relaxation volume, Å³": 6.8, "strain energy of the fixed cell, eV": 0.03, "atoms around the guest (x y z from it, Å)": "Ta 1.20 1.46 0.00; Ta 1.20 -1.46 0.00; N -0.40 1.81 -1.44; N -0.40 -1.81 -1.44; N -0.40 1.81 1.44; N -0.40 -1.81 1.44; N 2.29 0.00 -1.38; N 2.29 0.00 1.38; N -2.94 0.00 -1.34; N -2.94 0.00 1.34; Ta -1.26 3.14 0.00; Ta -1.26 -3.14 0.00"}}}, "notes_on_the_results": {"doubts": ["In r²SCAN, vacancies of all its elements, in the crystal's own proportions, cost only 0.01 eV each. So the real crystal is probably full of them, and the ideal one may describe it poorly."]}, "run_times": ["a perfect crystal, relaxed in r²SCAN in VASP, 3 runs (1 to 22 atoms): 60 to 2,534 s each on 32 vCPUs (AMD EPYC).", "a perfect crystal, relaxed in PBEsol in VASP, 2 runs (1 to 22 atoms): 65 to 674 s each on 32 vCPUs (AMD EPYC, Intel Xeon).", "a perfect crystal, relaxed in RPBE in VASP, 2 runs (1 to 22 atoms): 53 to 767 s each on 32 vCPUs (AMD EPYC, Intel Xeon).", "a perfect crystal, relaxed in r²SCAN+rVV10 in VASP, 2 runs (1 to 22 atoms): 73 to 1,113 s each on 32 vCPUs (AMD EPYC).", "a reference gas, relaxed in r²SCAN in VASP, with its vibrations, 4 runs (2 to 3 atoms): 197 to 478 s each on 16 vCPUs (AMD EPYC).", "a reference gas, relaxed in PBEsol in VASP, with its vibrations, 4 runs (2 to 3 atoms): 131 to 297 s each on 16 vCPUs (AMD EPYC, Intel Xeon).", "a reference gas, relaxed in RPBE in VASP, with its vibrations, 4 runs (2 to 3 atoms): 90 to 297 s each on 16 vCPUs (AMD EPYC, Intel Xeon).", "a reference gas, relaxed in r²SCAN+rVV10 in VASP, with its vibrations, 4 runs (2 to 3 atoms): 550 to 1,448 s each on 16 vCPUs (AMD EPYC).", "single points in r²SCAN and r²SCAN+rVV10 in VASP, with Bader charges by critic2, and r²SCAN's levels on the fine mesh, 13 runs (175 to 177 atoms): 5,093 to 15,190 s each on 32 vCPUs (AMD EPYC, Intel Xeon).", "a PBEsol single point in VASP, on the coarse mesh, 13 runs (175 to 177 atoms): 865 to 2,074 s each on 16 vCPUs (AMD EPYC, Intel Xeon).", "a RPBE single point in VASP, on the coarse mesh, 13 runs (175 to 177 atoms): 991 to 1,554 s each on 16 vCPUs (AMD EPYC, Intel Xeon).", "a search for forms and paths with the learned potential PET-MAD-S 1.6, which only proposes structures (177 atoms): 9,900 s on 8 vCPUs (AMD EPYC).", "a search for forms and paths with the learned potential PET-OMat-S 1.0, which only proposes structures (177 atoms): 4,577 s on 8 vCPUs (AMD EPYC).", "the choice of the next runs, with any further paths from the learned potential PET-MAD-S 1.6, 15 runs: 5 to 576 s each on 4 vCPUs (AMD EPYC, Intel Xeon).", "a r²SCAN single point in VASP, to screen a proposed structure, 96 runs (175 to 177 atoms): 674 to 2,637 s each on 16 vCPUs (AMD EPYC, Intel Xeon).", "a r²SCAN relaxation in VASP, with the guest's force constants, 6 runs (176 to 177 atoms): 2,300 to 4,631 s each on 32 vCPUs (AMD EPYC).", "a r²SCAN search for a saddle in VASP, with the guest's force constants and a descent to its ends, 11 runs (177 atoms): 3,532 to 14,506 s each on 32 vCPUs (AMD EPYC, Intel Xeon).", "a r²SCAN search for a saddle in VASP, from an elastic band, with the guest's force constants and a descent to its ends (177 atoms): 13,420 s on 32 vCPUs (AMD EPYC).", "PBEsol single points in VASP, with and without spin, 4 runs (176 to 177 atoms): 1,683 to 3,022 s each on 16 vCPUs (AMD EPYC, Intel Xeon).", "a search for single sites' forms with the learned potential PET-MAD-S 1.6, which only proposes structures, 2 runs (175 atoms): 967 to 2,191 s each on 4 vCPUs (AMD EPYC).", "a search for single sites' forms with the learned potential PET-OMat-S 1.0, which only proposes structures, 2 runs (175 atoms): 556 to 1,292 s each on 4 vCPUs (AMD EPYC).", "a r²SCAN relaxation in VASP, 2 runs (175 atoms): 1,567 to 1,933 s each on 32 vCPUs (AMD EPYC, Intel Xeon).", "a search for the guest's forms at a vacancy with the learned potential PET-MAD-S 1.6, which only proposes structures, 4 runs (176 atoms): 237 to 892 s each on 8 vCPUs (AMD EPYC, Intel Xeon).", "a search for the guest's forms at a vacancy with the learned potential PET-OMat-S 1.0, which only proposes structures, 2 runs (176 atoms): 166 to 647 s each on 8 vCPUs (AMD EPYC, Intel Xeon)."]}